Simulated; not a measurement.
{"formula": "V12As7", "space_group": "P-6", "property": "plasma frequency and Fermi velocity", "method": {"name": "r²SCAN", "program": "The DFT code and BoltzTraP2 26.3.1", "known_error": "In our tests on 28 metals, its plasma frequencies missed the measured ones by 13% in the median and were mostly too high, most of all in the magnets Fe and FeSn, at 1.7 and 2.6 times the measured."}, "notes": ["BoltzTraP2 interpolated the bands from 252 irreducible k-points. The sums over the Fermi surface are at 300 K, without spin–orbit coupling. The plasma frequency is Drude's, unscreened. All electrons are taken to have one mean free path λ, which isn't calculated. Correlations that make electrons heavier are left out.", "These are the figures of the magnetic order that is given, and can change much with that order.", "The remaining notes are on the crystal's structure and ground state.", "r²SCAN can give a metal moments that are too large, or that the real one lacks, and can choose the wrong order."], "structure": {"cell": {"a": 9.712, "c": 3.351}, "sites": [["V", "3j", 0.0097, 0.2623, 0], ["V", "3j", 0.1299, 0.6248, 0], ["V", "3k", 0.1949, 0.1947, 0.5], ["V", "3k", 0.5002, 0.1328, 0.5], ["As", "1a", 0, 0, 0], ["As", "3j", 0.4428, 0.2903, 0], ["As", "3k", 0.1717, 0.4613, 0.5]], "relaxed_in": "r²SCAN", "starting_structure": "a guess, made by putting other elements into another crystal's structure, and relaxing or resizing it with learned potentials"}, "values": {"plasma_frequency_eV": 1.6, "rms_fermi_velocity_1e5_m_per_s": 1.71, "resistivity_times_mean_free_path_1e-16_ohm_m2": 37.7, "lowest_plasma_frequency_eV": 1.0, "highest_plasma_frequency_eV": 2.38, "resistivity_times_mean_free_path_along_best_axis_1e-16_ohm_m2": 19.0, "resistivity_times_mean_free_path_along_worst_axis_1e-16_ohm_m2": 74.8, "spin_polarisation_of_current_percent": 43}, "ground_state": {"method": "r²SCAN", "program": "dft", "energy_above_hull_meV_per_atom": 44, "magnetic_order": "ferrimagnetic"}, "notes_on_the_results": {"notes": ["The plasma frequency is 1.00 eV in the ab plane and 2.38 along c, with a root mean square of 1.60.", "The resistivity times λ is 74.8 × 10⁻¹⁶ Ω m² in the ab plane and 19.0 along c, with a harmonic mean of 37.7.", "The mean plasma frequency is 1.35 eV for the majority spin and 0.85 eV for the minority spin, which add in squares. In these sums the two spins have 0.33 and 0.15 states per eV and atom, with root-mean-square velocities of 1.74 and 1.62 × 10⁵ m/s. With one relaxation time, the current's spin polarisation is 43%, in favour of the majority spin."]}, "run_times": {"this_property": ["r²SCAN single point with band energies, 5 runs (19 atoms, 375 k-points, spin-polarised): from 78 s (bands at 40 k-points) to 4.6 min (bands at 320 k-points) on 16 vCPUs, summing to 12 min.", "BoltzTraP2, band interpolation and Boltzmann transport, 3 runs (19 atoms, 20 bands): from 5 s (99 irreducible k-points) to 6 s (40 irreducible k-points) on 4 vCPUs (AMD EPYC), summing to 16 s.", "Together these used 3.3 vCPU-hours."]}}